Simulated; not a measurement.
{"material": "I4₁/amd Sn(101) on F-43m BAs(111)B", "family": "metals on semiconductors and insulators", "design": {"substrate": "BAs", "film": "Sn", "fit": 1}, "method": "One abrupt interface between two stoichiometric slabs in vacuum, at 0 K, with the film strained to the substrate. Indices are on the axes of each space group's standard setting. Each crystal was relaxed beforehand in r²SCAN+rVV10 in VASP. The learned potential PET-MAD ranked its faces and endings, and with D3 chose the arrangement, and but for magnetic metals and some other magnets set the film's thinning and inner displacements and each slab's far face, which DFT holds as they are. r²SCAN+rVV10 in our DFT code (PAW, 480 eV, dipole correction) relaxed up to 6 Å on each side of the interface, and the same atoms of each slab alone, for up to three pairs of endings. The values are those of the pair with the highest work of separation less the cost of its two cuts, which is the potential's less what the bare slabs gain in DFT. Band edges are those of the unstrained bulk crystals in HSE06, plus any spin–orbit shift from r²SCAN in VASP, lined up by the atoms' potentials in each slab's middle, and followed to the interface along any field there.", "check_against_measurements": {"summary": "The barriers were compared with published measurements on 249 pairs, whatever face was measured and with a pair's two barriers related by its measured gap, and were 0.45 eV off for electrons and 0.53 for holes (root mean square), with the largest misses on wide gaps. Their differences between two substrates under one metal beat predicting none, though for electrons only narrowly without the gaps of over 5 eV, but those between two metals on one substrate didn't: they were 0.44 eV off against 0.38, though 70% of those measured at 0.2 eV or more had the right sign. The works were compared with those of 62 pairs, mostly from liquid drops on ceramics or glass and then raised by 28% (the median by which the solid metals' calculated surface energies exceed their liquids' measured surface tensions), and were 0.76 J/m² too high on average, most of all on nitrides, SiC and diamond, and their differences were worse than predicting none (1.04 against 0.54 J/m²). The dipole is unchecked. Where two metals' barriers were calculated to differ by 0.65 eV or more, the measured difference was typically a third of that, so a ranking of metals is the calculation's, and may not hold in real contacts. The 25 electron barriers that were calculated at 0.6 eV or less, with 1.5 eV or more for holes, were 0.5 eV too low on average. About a fifth of the library was added after this comparison: most of its magnets, ordered alloys and semimetals, every crystal of over 24 atoms, and those with Pr, Nd or a noble gas. Eleven electron barriers with those metals, seven of them Cr's, were then 0.77 eV off, or 0.43 without Cr on BN, which was 2.2 eV too low. Three more were stopped unfinished.", "properties": {"electron barrier": {"bar": "missed, with an error in a change of substrate of 0.63 eV, against a bar of 0.40 and 1.31 for predicting no change", "least_change_taken_as_resolved": "0.65 eV"}, "hole barrier": {"bar": "missed, with an error in a change of substrate of 0.80 eV, against a bar of 0.40 and 1.71 for predicting no change", "least_change_taken_as_resolved": "0.8 eV"}}, "failed": {"a barrier's change between two metals on one substrate": "an error of 0.44 eV, against a bar of 0.40 and 0.38 for predicting no change", "work of separation": "an error in a change of 1.04 J/m², against a bar of 0.45 and 0.54 for predicting no change"}}, "known_limit": "Against measurements of liquid metals on crystals with a gap, this method's works of separation did worse than predicting no change. They are those of ideal, clean faces, and can be many times the measured ones, above all on diamond, SiC and nitrides. Our DFT code often warns that a k-mesh, which is shifted off Γ, lacks the crystal's symmetry. For 107 bulk crystals with that warning, the HSE06 gaps were within 0.1 eV of VASP's. Its effect on the slabs is untested.", "warnings": ["Nothing tests how far the two crystals would react in time, or whether this interface could be grown. Other faces, endings or oxygen contents can give very different values."], "caution": "Some of these results are doubtful; see the notes after them.", "substrate": {"formula": "BAs", "space_group": "F-43m", "lattice_lengths_A": [4.78, 4.78, 4.78], "face": "(111)B", "cells_in_the_ending": 4, "outer_planes_before_relaxing": "B, As₄ at 2.1 Å, B₄ at 2.8 Å", "on_the_relaxed_bare_face": "each element's outermost atom lies at a depth of 0.0 Å for B and 0.5 Å for As", "hse06_gap_eV": 1.75, "r2scan_rvv10_gap_without_spin_orbit_coupling_eV": 1.34, "spin_orbit_coupling_included": true, "bare_ionisation_energy_eV": 5.31, "bare_electron_affinity_eV": 3.55}, "film": {"formula": "Sn", "space_group": "I4_1/amd", "lattice_lengths_A": [5.836, 5.836, 3.185], "face": "(101)", "cells_in_the_ending": 1, "outer_planes_before_relaxing": "Sn, Sn at 0.7 Å, Sn at 2.8 Å", "note": "The lattice lengths are the unstrained crystal's, and the bare levels the strained film's.", "bare_work_function_eV": 4.09}, "fit": "4 cells of Sn(101) on 8 of BAs(111)B, with [10-1] along [10-1], in 79.2 Å² and 168 atoms; the film is strained by +1.7% and +0.3% in the plane and −0.8% along its normal", "values": {"electron_barrier_eV": 1.46, "hole_barrier_eV": 0.29, "work_of_separation_J_per_m2": 1.47, "shortest_distance_across_A": 2.24, "interface_dipole_eV": -0.93}, "standard_errors": {"electron_barrier_eV": 0.05, "hole_barrier_eV": 0.05, "interface_dipole_eV": 0.05}, "definitions": {"electron_barrier_eV": "The substrate's conduction edge less the Fermi level.", "hole_barrier_eV": "The Fermi level less the substrate's valence edge.", "work_of_separation_J_per_m2": "The energy to part the interface into two relaxed slabs, with the film still strained.", "shortest_distance_across_A": "The shortest distance between an atom of the substrate and one of the film.", "interface_dipole_eV": "How far joining raises the film's levels against the substrate's, from where a common vacuum level puts them.", "standard_errors": "Rough allowances for tied endings, a field in a slab, charge in r²SCAN's bands or a semimetal's gap on the k-mesh. They aren't statistical, and leave out the method's own error."}, "search": ["the learned potential PET-MAD, with D3's dispersion, relaxed 32 placings of 2 pairs of endings, and has a work of separation of 1.54 J/m² for this one", "BAs(111)B is made neutral by a partly filled outer plane, and ends, before relaxing and in 4 cells of its face, in B, As₄ at 2.1 Å, B₄ at 2.8 Å", "Sn ends, before relaxing and in one cell of its face, in Sn, Sn at 0.7 Å, Sn at 2.8 Å"], "other_endings": ["in the same DFT with BAs ending in As₃, B₄ at 0.7 Å, As₄ at 2.8 Å, which ranks 0.19 J/m² behind: electron barrier 1.52 eV, hole barrier 0.23 eV, dipole −1.65 eV and work of separation 1.18 J/m², with a bare ionisation energy of 5.97 eV for BAs and Sn–As nearest across (its joined cell's furthest atom, of B, moved 0.88 Å; less sure, for a field in a slab and states deep in a bare slab's gap)"], "bonding": "shortest distance across 2.24 Å (Sn–B, the film's atom first); contacts within 1.17 times their covalent radii and 0.7 Å of both atoms' shortest: Sn–B 7.6 per nm² at 2.24–2.44 Å, Sn–As 7.6 per nm² at 2.71–2.79 Å", "structure": {"cell_A": [[6.761, 0.0, 0.0], [0.0, 11.71, 0.0], [0.0, 0.0, 48.0]], "symbols": "B B B As As As As B B B B As As As As B B B B As As As As B B B B As As As As B B B B As As As As B B B B As As As As B B B B As As As As B B B B As As As As B B B B As As As As B B B B As As As As B B B B As As As As B B B B As As As As B B B B As As As As B B B B As As As As B B B B As As As As B B B B As As As As B Sn Sn Sn Sn Sn Sn Sn Sn Sn Sn Sn Sn Sn Sn Sn Sn Sn Sn Sn Sn Sn Sn Sn Sn Sn Sn Sn Sn Sn Sn Sn Sn Sn Sn Sn Sn Sn Sn Sn Sn", "substrate_atoms": 128, "positions_from_the_learned_potential_A": [[0.07, 3.87, 7.15], [1.69, 1.06, 7.15], [3.32, 3.87, 7.15], [3.5, 1.89, 7.29], [1.69, 5.02, 7.29], [6.65, 1.89, 7.29], [5.07, 4.88, 7.35], [1.69, 4.89, 9.44], [3.39, 1.95, 9.44], [5.07, 4.88, 9.5], [6.76, 1.95, 9.44], [5.07, 2.93, 10.14], [6.76, 0.0, 10.14], [1.69, 2.93, 10.13], [3.39, 0.0, 10.14], [0.0, 0.0, 12.2], [5.07, 2.93, 12.2], [3.38, -0.0, 12.2], [1.69, 2.93, 12.2], [0.0, 3.9, 12.89], [1.69, 0.98, 12.89], [3.38, 3.9, 12.89], [5.07, 0.98, 12.89], [1.69, 0.98, 14.96], [0.0, 3.9, 14.96], [5.07, 0.98, 14.96], [3.38, 3.9, 14.96], [1.69, 4.88, 15.65], [3.38, 1.95, 15.65], [5.07, 4.88, 15.65], [0.0, 1.95, 15.65], [3.38, 1.95, 17.72], [1.69, 4.88, 17.72], [0.0, 1.95, 17.72], [5.07, 4.88, 17.72], [0.0, 0.0, 18.41], [5.07, 2.93, 18.41], [3.38, -0.0, 18.41], [1.69, 2.93, 18.41], [5.07, 2.93, 20.48], [3.38, 5.85, 20.48], [1.69, 2.93, 20.48], [0.0, 5.85, 20.48], [1.69, 0.98, 21.17], [0.0, 3.9, 21.17], [5.07, 0.98, 21.17], [3.38, 3.9, 21.17], [6.75, 3.9, 23.23], [1.69, 0.98, 23.23], [3.37, 3.89, 23.24], [5.06, 0.96, 23.24], [3.38, 1.95, 23.94], [1.69, 4.86, 23.93], [6.75, 1.95, 23.88], [5.05, 4.89, 23.92], [1.68, 4.85, 26.01], [3.38, 1.94, 26.04], [5.04, 4.89, 25.99], [6.72, 1.94, 25.91], [5.08, 2.94, 26.67], [3.34, 5.85, 26.75], [1.63, 2.87, 26.69], [6.75, 5.86, 26.6], [1.29, 2.6, 28.69], [3.45, 9.72, 7.15], [5.07, 6.91, 7.15], [6.7, 9.73, 7.15], [0.11, 7.75, 7.29], [5.07, 10.87, 7.29], [3.27, 7.74, 7.29], [1.69, 10.74, 7.35], [5.07, 10.74, 9.44], [0.01, 7.8, 9.44], [1.69, 10.74, 9.5], [3.38, 7.8, 9.44], [1.69, 8.78, 10.14], [3.38, 5.86, 10.14], [5.07, 8.79, 10.13], [0.01, 5.86, 10.14], [3.38, 5.85, 12.2], [1.69, 8.78, 12.2], [0.0, 5.85, 12.2], [5.07, 8.78, 12.2], [3.38, 9.76, 12.89], [5.07, 6.83, 12.89], [0.0, 9.76, 12.89], [1.69, 6.83, 12.89], [5.07, 6.83, 14.96], [3.38, 9.76, 14.96], [1.69, 6.83, 14.96], [0.0, 9.76, 14.96], [5.07, 10.73, 15.65], [6.76, 7.81, 15.65], [1.69, 10.73, 15.65], [3.38, 7.81, 15.65], [0.0, 7.81, 17.72], [5.07, 10.73, 17.72], [3.38, 7.81, 17.72], [1.69, 10.73, 17.72], [3.38, 5.85, 18.41], [1.69, 8.78, 18.41], [0.0, 5.85, 18.41], [5.07, 8.78, 18.41], [1.69, 8.78, 20.48], [0.0, 0.0, 20.48], [5.07, 8.78, 20.48], [3.38, -0.0, 20.48], [5.07, 6.83, 21.17], [3.38, 9.76, 21.17], [1.69, 6.83, 21.17], [0.0, 9.76, 21.17], [3.38, 9.75, 23.24], [5.07, 6.83, 23.23], [0.0, 9.76, 23.23], [1.7, 6.82, 23.24], [0.01, 7.81, 23.88], [5.07, 10.72, 23.95], [3.38, 7.81, 23.94], [1.69, 10.74, 23.92], [5.07, 10.7, 26.04], [0.03, 7.8, 25.91], [1.69, 10.75, 25.98], [3.39, 7.79, 26.04], [1.69, 8.8, 26.65], [6.75, 0.02, 26.66], [5.13, 8.72, 26.72], [3.39, 11.7, 26.73], [5.58, 8.4, 28.7], [3.7, 3.16, 40.85], [6.62, 3.16, 40.41], [2.06, 3.16, 38.28], [5.07, 3.16, 37.74], [0.52, 3.16, 35.56], [3.49, 3.16, 34.86], [5.61, 3.16, 32.56], [1.76, 3.11, 32.49], [3.0, 3.28, 29.98], [5.9, 3.4, 29.26], [3.7, 9.02, 40.85], [6.62, 9.02, 40.41], [2.06, 9.02, 38.28], [5.07, 9.02, 37.74], [0.52, 9.01, 35.56], [3.49, 9.01, 34.86], [5.59, 9.04, 32.77], [1.74, 8.98, 32.19], [4.04, 8.94, 30.21], [0.92, 9.22, 29.24], [0.32, 6.09, 40.85], [3.24, 6.09, 40.41], [5.44, 6.09, 38.28], [1.69, 6.09, 37.74], [3.9, 6.09, 35.56], [0.11, 6.09, 34.86], [2.33, 6.09, 32.83], [5.26, 6.1, 32.2], [6.51, 6.29, 29.22], [2.76, 6.21, 29.46], [0.32, 0.24, 40.85], [3.24, 0.24, 40.41], [5.44, 0.24, 38.28], [1.69, 0.23, 37.74], [3.9, 0.23, 35.56], [0.11, 0.23, 34.86], [2.37, 0.17, 32.83], [5.41, 0.25, 31.98], [0.36, 0.47, 29.3], [3.35, 0.12, 29.47]], "relaxed_positions_A": [[0.07, 3.87, 7.15], [1.69, 1.06, 7.15], [3.32, 3.87, 7.15], [3.5, 1.89, 7.29], [1.69, 5.02, 7.29], [6.65, 1.89, 7.29], [5.07, 4.88, 7.35], [1.69, 4.89, 9.44], [3.39, 1.95, 9.44], [5.07, 4.88, 9.5], [6.76, 1.95, 9.44], [5.07, 2.93, 10.14], [6.76, 0.0, 10.14], [1.69, 2.93, 10.13], [3.39, 0.0, 10.14], [0.0, 0.0, 12.2], [5.07, 2.93, 12.2], [3.38, 0.0, 12.2], [1.69, 2.93, 12.2], [0.0, 3.9, 12.89], [1.69, 0.98, 12.89], [3.38, 3.9, 12.89], [5.07, 0.98, 12.89], [1.69, 0.98, 14.96], [0.0, 3.9, 14.96], [5.07, 0.98, 14.96], [3.38, 3.9, 14.96], [1.69, 4.88, 15.65], [3.38, 1.95, 15.65], [5.07, 4.88, 15.65], [0.0, 1.95, 15.65], [3.38, 1.95, 17.72], [1.69, 4.88, 17.72], [0.0, 1.95, 17.72], [5.07, 4.88, 17.72], [0.0, 0.0, 18.41], [5.07, 2.93, 18.41], [3.38, 0.0, 18.41], [1.69, 2.93, 18.41], [5.07, 2.93, 20.48], [3.38, 5.85, 20.48], [1.69, 2.93, 20.48], [0.0, 5.85, 20.48], [1.69, 0.98, 21.17], [0.0, 3.9, 21.17], [5.07, 0.98, 21.17], [3.38, 3.9, 21.17], [6.75, 3.91, 23.24], [1.69, 0.98, 23.23], [3.37, 3.9, 23.24], [5.06, 0.96, 23.24], [3.38, 1.95, 23.95], [1.68, 4.87, 23.94], [6.75, 1.95, 23.89], [5.05, 4.89, 23.93], [1.68, 4.86, 26.03], [3.37, 1.94, 26.04], [5.05, 4.89, 26.0], [6.72, 1.94, 25.93], [5.08, 2.94, 26.69], [3.35, 5.85, 26.74], [1.63, 2.87, 26.69], [6.75, 5.87, 26.63], [1.3, 2.64, 28.71], [3.45, 9.72, 7.15], [5.07, 6.91, 7.15], [6.7, 9.73, 7.15], [0.11, 7.75, 7.29], [5.07, 10.87, 7.29], [3.27, 7.74, 7.29], [1.69, 10.74, 7.35], [5.07, 10.74, 9.44], [0.01, 7.8, 9.44], [1.69, 10.74, 9.5], [3.38, 7.8, 9.44], [1.69, 8.78, 10.14], [3.38, 5.86, 10.14], [5.07, 8.79, 10.13], [0.01, 5.86, 10.14], [3.38, 5.85, 12.2], [1.69, 8.78, 12.2], [0.0, 5.85, 12.2], [5.07, 8.78, 12.2], [3.38, 9.76, 12.89], [5.07, 6.83, 12.89], [0.0, 9.76, 12.89], [1.69, 6.83, 12.89], [5.07, 6.83, 14.96], [3.38, 9.76, 14.96], [1.69, 6.83, 14.96], [0.0, 9.76, 14.96], [5.07, 10.73, 15.65], [6.76, 7.81, 15.65], [1.69, 10.73, 15.65], [3.38, 7.81, 15.65], [0.0, 7.81, 17.72], [5.07, 10.73, 17.72], [3.38, 7.81, 17.72], [1.69, 10.73, 17.72], [3.38, 5.85, 18.41], [1.69, 8.78, 18.41], [0.0, 5.85, 18.41], [5.07, 8.78, 18.41], [1.69, 8.78, 20.48], [0.0, 0.0, 20.48], [5.07, 8.78, 20.48], [3.38, 0.0, 20.48], [5.07, 6.83, 21.17], [3.38, 9.76, 21.17], [1.69, 6.83, 21.17], [0.0, 9.76, 21.17], [3.38, 9.76, 23.24], [5.07, 6.83, 23.23], [0.0, 9.76, 23.23], [1.7, 6.82, 23.24], [0.01, 7.81, 23.89], [5.07, 10.72, 23.95], [3.38, 7.81, 23.95], [1.69, 10.74, 23.92], [5.08, 10.7, 26.05], [0.03, 7.8, 25.93], [1.69, 10.75, 25.99], [3.39, 7.8, 26.04], [1.69, 8.8, 26.67], [6.75, 0.02, 26.66], [5.13, 8.72, 26.72], [3.39, 11.7, 26.72], [5.57, 8.45, 28.72], [3.71, 3.13, 40.9], [6.62, 3.13, 40.46], [2.07, 3.13, 38.33], [5.08, 3.13, 37.79], [0.53, 3.13, 35.61], [3.5, 3.13, 34.91], [5.65, 3.15, 32.65], [1.8, 3.1, 32.52], [3.04, 3.28, 29.99], [5.93, 3.41, 29.31], [3.71, 8.99, 40.9], [6.62, 8.99, 40.46], [2.07, 8.98, 38.33], [5.08, 8.98, 37.79], [0.53, 8.98, 35.61], [3.5, 8.98, 34.91], [5.6, 9.01, 32.8], [1.77, 8.96, 32.26], [4.01, 8.97, 30.22], [0.92, 9.23, 29.27], [0.33, 6.06, 40.9], [3.24, 6.06, 40.46], [5.45, 6.06, 38.33], [1.7, 6.06, 37.79], [3.91, 6.05, 35.61], [0.12, 6.05, 34.91], [2.35, 6.06, 32.9], [5.27, 6.06, 32.29], [6.55, 6.33, 29.3], [2.84, 6.2, 29.46], [0.33, 0.2, 40.9], [3.24, 0.2, 40.46], [5.45, 0.2, 38.33], [1.7, 0.2, 37.79], [3.91, 0.2, 35.61], [0.12, 0.2, 34.91], [2.37, 0.15, 32.89], [5.39, 0.25, 32.03], [0.34, 0.48, 29.34], [3.33, 0.15, 29.46]], "largest_force_eV_per_A": 0.021}, "notes_on_the_results": {"warnings": ["The slab of BAs carries a field, by which its levels are put 0.34 eV higher at the interface than in its middle. The values are less sure for that.", "Alone, the slab of BAs has states deep in its gap, as a face that isn't fully reconstructed does. Its bare levels, the dipole and the work may therefore be far from a real surface's, and so may the line-up where the crystals hardly bond.", "The joined cell has rearranged, moving an atom of Sn in Sn by 1.3 Å, and another search could end elsewhere.", "Alone, the slab of BAs has rearranged, moving an atom of B by 2.4 Å. Its bare levels are that slab's, and the work is measured against it."]}, "run_times": ["structure search with the learned potential PET-MAD and D3 (168 atoms): 565 s on 16 vCPUs (AMD EPYC).", "r²SCAN+rVV10 potentials and edges of a bulk crystal in our DFT code (2 atoms): 4 s on 16 vCPUs (AMD EPYC).", "HSE06 band edges of a bulk crystal in our DFT code (2 atoms): 8 s on 16 vCPUs (Intel Xeon).", "r²SCAN+rVV10 relaxation of a slab in our DFT code, 5 runs (40 to 168 atoms): 88 to 915 s each on 16 vCPUs (AMD EPYC).", "r²SCAN+rVV10 single point of a slab in our DFT code, 2 runs (168 atoms): 213 to 215 s each on 60 vCPUs (AMD EPYC).", "r²SCAN+rVV10 single point of a slab in our DFT code, 3 runs (40 to 128 atoms): 90 to 260 s each on 16 vCPUs (AMD EPYC, Intel Xeon)."]}